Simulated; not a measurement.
{"formula": "La6OsCl11", "space_group": "C2/m", "property": "effective masses", "method": {"name": "r²SCAN+rVV10 without spin–orbit coupling or phonons, as the bare bands' conductivity masses, averaged over each edge's carriers at 300 K", "program": "The DFT code and BoltzTraP2 26.3.1"}, "notes": ["A carrier's mass is the harmonic mean over directions.", "The distance to the next band is the least at one k-point, among the states within 0.1 eV of the edge.", "The moments are held in their order, which a real crystal may have lost at 300 K. Another order, even of nearly the same energy, can halve or double a heavy mass.", "Values are capped at 50 mₑ. A heavier mass is only rough, and the interpolation's noise can make it far too light.", "The remaining notes are on the crystal's structure and ground state.", "r²SCAN+rVV10 can choose the wrong magnetic order, or give one to a crystal that really has none."], "caution": "Some of these results are doubtful; see the notes after them.", "values": {"electron_mass_mₑ": "over 50", "electron_masses_by_direction_mₑ": {"normal to the ab plane": 47, "along b": "over 50", "along a": "over 50"}, "electron_density_of_states_mass_mₑ": 11, "effective_density_of_conduction_states_at_300_K_per_cm3": 9.7e+20, "distance_to_the_next_conduction_band_of_its_spin_eV": 0.53, "hole_mass_mₑ": 5.4, "hole_masses_by_direction_mₑ": {"at 3° from c": 2.0, "at 3° from the normal to the bc plane": 26, "along b": "over 50"}, "hole_density_of_states_mass_mₑ": 7.8, "effective_density_of_valence_states_at_300_K_per_cm3": 5.4e+20, "distance_to_the_next_valence_band_of_its_spin_eV": 0.03}, "structure": {"cell": {"a": 10.425, "b": 12.886, "c": 7.456, "beta": 94.88}, "sites": [["La", "4i", 0.196, 0, 0.238], ["La", "8j", 0.1387, 0.1539, 0.7708], ["Os", "2a", 0, 0, 0], ["Cl", "2c", 0, 0, 0.5], ["Cl", "4i", 0.312, 0, 0.6332], ["Cl", "8j", 0.1243, 0.218, 0.3617], ["Cl", "8j", 0.1495, 0.3552, 0.945]], "relaxed_in": "r²SCAN+rVV10", "starting_structure": "a guess, made by putting other elements into another crystal's structure, and relaxing or resizing it with learned potentials"}, "ground_state": {"method": "r²SCAN+rVV10", "program": "dft", "energy_above_hull_meV_per_atom": 0, "magnetic_order": "antiferromagnetic"}, "notes_on_the_results": {"notes": ["Electrons: 46.6 mₑ normal to the ab plane, 190 along b and 290 along a, with a harmonic mean of 99. Their density-of-states mass, with all bands and valleys, is 11.4 mₑ. At the edge's own wavevector, the next band of its spin lies 0.62 eV higher. Among the states within 0.1 eV of the edge, that vertical distance falls to about 0.53 eV.", "Holes: 1.98 mₑ at 3° from c, 26.0 at 3° from the normal to the bc plane and 120 along b, with a harmonic mean of 5.43. Their density-of-states mass, with all bands and valleys, is 7.75 mₑ. At the edge's own wavevector, the next band of its spin lies 0.30 eV lower. Among the states within 0.1 eV of the edge, that vertical distance falls to about 0.03 eV.", "The gap of these bands, 0.25 eV, is well under HSE06's, 0.61, so their edges may be other states than the real ones, or have other shapes.", "The magnetic cell is twice as large as the crystal's primitive cell. That folds the bands, so the next band can be the same one, brought from another wavevector.", "The remaining notes are on the crystal's structure and ground state.", "Each spin is spread over several atoms or lies between them. The spin density's absolute value adds up to 1.18 μB per formula unit, and the moments within atomic spheres, without their signs, to 0.35. The state that counts as parallel spins has a net moment of 1.00 μB per formula unit.", "The ground state's band edges weren't searched for again with spin–orbit coupling, so its gap with that may be too wide.", "In r²SCAN+rVV10, a gap as narrow as this crystal's is often half the real one, or less."], "on_the_method": {"known_error": "We have no test on magnets or on bands as narrow as its electrons' and holes', whose masses depend strongly on the functional, and whose real carriers often hop as small polarons."}}, "run_times": {"this_property": ["r²SCAN+rVV10 single point with band energies, 7 runs (36 atoms, 48 k-points, spin-polarised): from 64 s (bands at 24 k-points) to 16 min (bands at 181 k-points) on 16 vCPUs (Intel Xeon), summing to 52 min.", "BoltzTraP2, band interpolation and Boltzmann transport (36 atoms, 8 bands, 608 irreducible k-points): 17 s on 4 vCPUs (AMD EPYC).", "Together these used 14 vCPU-hours."]}}